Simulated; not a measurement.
{"formula": "Ba6Nb2O11", "space_group": "P1", "property": "surface energy and band edges", "of": {"face": "(0 1 0)", "terminations": ["O, with BaO at 0.37 Å beneath it as cut", "2 O, with Ba at 0.17 Å beneath it as cut"]}, "method": {"name": "r²SCAN on a slab", "program": "dft"}, "notes": ["The cut parts a slightly buckled plane of atoms, and a face that ends in the whole plane can have very different values.", "The slab's two sides differ, so its energy and stress are their means, and any pair of numbers is in the order of the terminations.", "The slab is bare and stoichiometric. A learned potential (PET-OMat) chose its cut.", "The remaining notes are on the crystal's structure and ground state.", "In a wide-gap oxide of Ti, V, Nb, Ta, Mo or W, the gap in r²SCAN is typically 0 to 15% below the measured edge of absorption, by our tests."], "caution": "Some of these results are doubtful; see the notes after them.", "values": {"mean_surface_energy_J_per_m2": null, "ionisation_energy_eV": null, "electron_affinity_eV": null}, "structure": {"cell": {"a": 6.188, "b": 6.196, "c": 20.402, "alpha": 91.09, "beta": 97.44, "gamma": 119.54}, "sites": [["Ba", "1a", 0, 0, 0], ["Ba", "1a", 0.0391, 0.4949, 0.6838], ["Ba", "1a", 0.1097, 0.0774, 0.1837], ["Ba", "1a", 0.1797, 0.0384, 0.3732], ["Ba", "1a", 0.2681, 0.6294, 0.8735], ["Ba", "1a", 0.3885, 0.1807, 0.7159], ["Ba", "1a", 0.4752, 0.7615, 0.2161], ["Ba", "1a", 0.5282, 0.7223, 0.4058], ["Ba", "1a", 0.6174, 0.2939, 0.9053], ["Ba", "1a", 0.659, 0.8078, 0.5894], ["Ba", "1a", 0.7249, 0.3666, 0.0888], ["Ba", "1a", 0.9385, 0.4379, 0.5006], ["Nb", "1a", 0.2952, 0.1173, 0.5447], ["Nb", "1a", 0.3641, 0.6821, 0.0447], ["Nb", "1a", 0.7561, 0.3992, 0.2947], ["Nb", "1a", 0.8281, 0.8347, 0.7946], ["O", "1a", 0.0058, 0.5313, 0.3712], ["O", "1a", 0.0275, 0.4567, 0.9885], ["O", "1a", 0.1259, 0.8378, 0.6024], ["O", "1a", 0.1973, 0.9927, 0.8256], ["O", "1a", 0.1991, 0.7991, 0.1048], ["O", "1a", 0.2346, 0.3456, 0.6014], ["O", "1a", 0.3136, 0.4092, 0.1038], ["O", "1a", 0.3648, 0.8955, 0.4895], ["O", "1a", 0.4165, 0.9578, 0.9868], ["O", "1a", 0.4411, 0.4004, 0.2946], ["O", "1a", 0.4591, 0.6219, 0.7634], ["O", "1a", 0.4641, 0.387, 0.4854], ["O", "1a", 0.5226, 0.5571, 0.985], ["O", "1a", 0.5734, 0.0609, 0.3259], ["O", "1a", 0.6245, 0.2343, 0.6042], ["O", "1a", 0.7032, 0.9018, 0.0988], ["O", "1a", 0.7678, 0.9583, 0.8715], ["O", "1a", 0.8066, 0.2653, 0.2181], ["O", "1a", 0.8288, 0.5202, 0.7948], ["O", "1a", 0.8851, 0.738, 0.2636], ["O", "1a", 0.8872, 0.01, 0.7181], ["O", "1a", 0.9589, -0.0014, 0.4858]], "relaxed_in": "r²SCAN", "starting_structure": "a guess, made by putting other elements into another crystal's structure, and relaxing or resizing it with learned potentials", "slab": {"atoms": 114, "thickness_A": 16.1, "surface_cell": {"a": 6.19, "b": 20.4, "gamma": 82.6}}}, "ground_state": {"method": "r²SCAN", "program": "dft", "energy_above_hull_meV_per_atom": 0, "magnetic_order": "none"}, "notes_on_the_results": {"notes": ["Those differ slightly, which adds to the error of any difference between the runs, and can by itself fail a check.", "As cut, the slab has an electric field inside, from a polar cut or from charge that passes between its sides, and it wasn't relaxed. Another termination of this face needn't have one. Such a field tilts a slab's levels, and makes its energy depend on its thickness. So its figures are unreliable, and none is given as a value.", "The cut breaks 14.4 Ba–O (2.57 to 2.96 Å) and 3.2 Nb–O (1.95 to 2.02 Å) bonds per nm², besides 4.0 Ba–O (3.39 to 3.47 Å) contacts, for the two new faces together."], "on_the_method": {"known_error": "None applies, since it gives no value."}}, "run_times": {"this_property": ["The learned potential PET-OMat, first guess at the structure, which DFT may not use (38 atoms): 11 s on 4 vCPUs (AMD EPYC).", "The learned potential PET-OMat, screening and relaxations of candidate slabs, 7 runs: from 1.9 min (at most 128 atoms, 1 face) to 11 min (at most 128 atoms, 15 faces) on 16 vCPUs (AMD EPYC), summing to 35 min.", "r²SCAN single point, 26 runs: from 15 s (38 atoms, 16 k-points) to 8.8 min (114 atoms, 27 k-points, cell with vacuum) on 16 vCPUs (AMD EPYC), summing to 88 min.", "r²SCAN single point, 6 runs (cell with vacuum): from 11 min (190 atoms, 27 k-points) to 15 min (228 atoms, 18 k-points) on 32 vCPUs (AMD EPYC), summing to 75 min.", "r²SCAN single point, 4 runs (76 atoms, cell with vacuum): from 6.6 min (16 k-points) to 36 min (81 k-points) on 16 vCPUs (AMD EPYC), summing to 82 min.", "r²SCAN single point with band energies (38 atoms, 16 k-points, bands at 1 k-point): 15 s on 16 vCPUs (AMD EPYC).", "r²SCAN single point with band energies (38 atoms, 9 k-points, bands at 1 k-point): 29 s on 4 vCPUs (AMD EPYC).", "HSE06 single point with band energies (38 atoms, 9 k-points, bands at 5 k-points): 70 s on 16 vCPUs (AMD EPYC).", "Together these used 95 vCPU-hours.", "These runs were for 12 cuts of its faces together."]}}